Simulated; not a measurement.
{"formula": "Sc3Ta3Ru10B4", "space_group": "Amm2", "property": "plasma frequency and Fermi velocity", "method": {"name": "r²SCAN", "program": "The DFT code and BoltzTraP2 26.3.1", "known_error": "In our tests on 28 metals, its plasma frequencies missed the measured ones by 13% in the median and were mostly too high, most of all in the magnets Fe and FeSn, at 1.7 and 2.6 times the measured."}, "notes": ["BoltzTraP2 interpolated the bands from 328 irreducible k-points. The sums over the Fermi surface are at 300 K, without spin–orbit coupling. The plasma frequency is Drude's, unscreened. All electrons are taken to have one mean free path λ, which isn't calculated. Correlations that make electrons heavier are left out."], "values": {"plasma_frequency_eV": 3.25, "rms_fermi_velocity_1e5_m_per_s": 2.95, "resistivity_times_mean_free_path_1e-16_ohm_m2": 15.1, "lowest_plasma_frequency_eV": 2.52, "highest_plasma_frequency_eV": 4.32, "resistivity_times_mean_free_path_along_best_axis_1e-16_ohm_m2": 8.76, "resistivity_times_mean_free_path_along_worst_axis_1e-16_ohm_m2": 23.7}, "structure": {"cell": {"a": 3.054, "b": 13.292, "c": 13.306}, "sites": [["Sc", "2a", 0, 0, 0], ["Sc", "4d", 0, 0.1747, 0.3242], ["Ta", "2a", 0, 0, 0.6503], ["Ta", "4d", 0, 0.2479, 0.0734], ["Ru", "2b", 0.5, 0, 0.3271], ["Ru", "2b", 0.5, 0, 0.8196], ["Ru", "4e", 0.5, 0.1025, 0.5081], ["Ru", "4e", 0.5, 0.1055, 0.1485], ["Ru", "4e", 0.5, 0.1727, 0.7153], ["Ru", "4e", 0.5, 0.1765, 0.9287], ["B", "2a", 0, 0, 0.2047], ["B", "2a", 0, 0, 0.4454], ["B", "4d", 0, 0.1224, 0.8237]], "relaxed_in": "r²SCAN", "starting_structure": "a guess, made by putting other elements into another crystal's structure, and relaxing or resizing it with learned potentials"}, "ground_state": {"method": "r²SCAN", "program": "dft", "energy_above_hull_meV_per_atom": 3, "magnetic_order": "none"}, "notes_on_the_results": {"notes": ["The plasma frequency is 4.32 eV along a, 2.58 along b and 2.52 along c, with a root mean square of 3.25. On their own k-mesh, these sums have 0.62 states per eV and atom at the Fermi level.", "The resistivity times λ is 8.76 × 10⁻¹⁶ Ω m² along a, 23.5 along c and 23.7 along b, with a harmonic mean of 15.1."]}, "run_times": {"this_property": ["r²SCAN single point with band energies, 5 runs (20 atoms, 162 k-points): from 31 s (bands at 60 k-points) to 97 s (bands at 320 k-points) on 16 vCPUs (Intel Xeon), summing to 6.2 min.", "BoltzTraP2, band interpolation and Boltzmann transport, 3 runs (20 atoms, 11 bands): from 3 s (60 irreducible k-points) to 3 s (328 irreducible k-points) on 4 vCPUs (Intel Xeon), summing to 9 s.", "Together these used 1.7 vCPU-hours."]}}